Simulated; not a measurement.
{"property": "segregation of a dopant, solute or vacancy to a planar fault", "host": "GaP", "host_structure": "zinc-blende", "fault": "coherent twin boundary on (1 1 1)", "guest": "Sn on a site of Ga, at a charge of +1", "series": ["Guests on sites of Ga at the coherent twin boundary on (1 1 1) in zinc-blende GaP"], "definition": "A segregation energy is that of the cell with the guest at a site, less that with it at the reference, 8.3 Å from the fault's middle. A negative one means that the fault binds the guest. The twin is a rotated one, which keeps the crystal's polarity. The cell has a uniform background of opposite charge, and no free carriers. The record is for this charge alone, which needn't be the stable one. The fault is polar: in r²SCAN an electron's potential energy steps by −0.003 eV across it, as the height rises towards the cation face. So a positive guest lies 0.003 eV higher anywhere above the fault, until free carriers screen the step. Its energies are shifted to count from the crystal on the other side, with the repeated cell's own field taken out. Every method takes r²SCAN's step, so they agree more than they otherwise would. ", "method": "r²SCAN in VASP 6.6.1, with plane waves and PAW, in a fixed periodic cell of 288 sites, in which the faults lie 19 Å apart and the guest 13.4 Å from its images. The learned potential PET-MAD, which knows no charge, relaxed 24 starts, with the guest or its neighbours pushed off each site. r²SCAN relaxed every atom, from each ideal site, shaken and without symmetry. It took the PAW files P, Ga and Sn_d, and our own optimiser moved the atoms. Any Bader charges are critic2's, on VASP's grid, and any moments are within the PAW spheres. The plane waves had a cutoff of 350 eV, with Gaussian smearing of 0.01 eV, and energies are taken to zero width. The k-mesh was 2×2×1, shifted off Γ. Each final structure was run with and without spin, unless it had closed shells and a gap of over 0.4 eV, and the lower state kept. HSE06 and PBEsol repeated the main sites as single points on r²SCAN's structures, at 350 and 350 eV. The structures were scaled by 1.001 for PBEsol, which brings the pure host to that functional's own volume. HSE06 began from r²SCAN's spin, at the one k-point (¼, ¼, ¼) and with a coarser grid for the orbitals, and its energies add r²SCAN's change from those to its own mesh and grid. There is no spin–orbit coupling, and no vibration or temperature. Neighbours are listed out to 2.89 Å, or to 1.22 times the nearest one's distance if that is more. The clean fault's and the perfect crystal's values are from smaller cells, with their own meshes and cutoffs. VASP's warning BRMIX is harmless where it comes from starting a charged cell with neutral atoms' densities.", "known_errors": "No segregation energy has been checked against a measurement. Wider or longer cells moved ten guests' energies by 0.003 eV (3%) on average, and at most by 0.019. A search with about three times the starts, and harder shakes, changed one of 32 cases drawn at random by over 0.01 eV: an interstitial H, by 0.08. None of those guests had a lone pair. Any checks and tests that are quoted were made in another program, our DFT code, on like cells. On 33 cases in semiconductors, the two programs' segregation energies differed on average by 0.005 eV (2%) in r²SCAN and 0.004 (2%) in HSE06, and at most by 0.04 of 1.5 eV.", "segregation_energy_on_the_site_nearest_the_fault's_middle_eV": {"r2SCAN": -0.025, "HSE06": -0.019, "PBEsol": -0.023}, "agreement": "The methods agree on the sign. They span 0.006, or 27% of their mean size.", "sites": [{"height_ang": -1.19, "segregation_energy_eV": {"r2SCAN": -0.025, "HSE06": -0.019, "PBEsol": -0.023}, "r2SCAN": {"without_the_guest": {"stacking": "hexagonal", "neighbours_ang": "3 P at 2.369, 1 P at 2.378"}, "neighbours_ang": "3 P at 2.499, 1 P at 2.506", "move_off_the_site_ang": 0.01, "bader_charge_e": 1.0, "gap_on_a_mesh_that_misses_the_band_edges_eV": 1.77}}, {"height_ang": 1.98, "segregation_energy_eV": {"r2SCAN": -0.013, "HSE06": -0.012, "PBEsol": -0.012}, "r2SCAN": {"without_the_guest": {"stacking": "cubic", "neighbours_ang": "4 P at 2.368"}, "neighbours_ang": "4 P at 2.496", "move_off_the_site_ang": 0.01, "bader_charge_e": 1.0, "gap_on_a_mesh_that_misses_the_band_edges_eV": 1.7}}, {"height_ang": -4.35, "segregation_energy_eV": {"r2SCAN": 0.0}, "r2SCAN": {"without_the_guest": {"stacking": "cubic", "neighbours_ang": "4 P at 2.367"}, "neighbours_ang": "4 P at 2.496", "move_off_the_site_ang": 0.01, "bader_charge_e": 1.0, "gap_on_a_mesh_that_misses_the_band_edges_eV": 1.83}}, {"height_ang": 5.13, "segregation_energy_eV": {"r2SCAN": 0.0}, "r2SCAN": {"without_the_guest": {"stacking": "cubic", "neighbours_ang": "4 P at 2.367"}, "neighbours_ang": "4 P at 2.497", "move_off_the_site_ang": 0.01, "bader_charge_e": 1.0, "gap_on_a_mesh_that_misses_the_band_edges_eV": 1.83}}, {"height_ang": -7.5, "segregation_energy_eV": {"r2SCAN": 0.0}, "r2SCAN": {"without_the_guest": {"stacking": "cubic", "neighbours_ang": "4 P at 2.367"}, "neighbours_ang": "4 P at 2.496", "move_off_the_site_ang": 0.01, "bader_charge_e": 1.0, "gap_on_a_mesh_that_misses_the_band_edges_eV": 1.85}}, {"height_ang": 8.29, "role": "the reference", "stands_at_eV": 0.002, "r2SCAN": {"without_the_guest": {"stacking": "cubic", "neighbours_ang": "4 P at 2.367"}, "neighbours_ang": "4 P at 2.496", "move_off_the_site_ang": 0.01, "bader_charge_e": 1.0, "gap_on_a_mesh_that_misses_the_band_edges_eV": 1.85}}], "clean_fault_r2SCAN": {"energy_mJ_per_m2": 20.4, "expansion_along_the_normal_ang": 0.013, "volume_for_each_site_ang3": 20.43}, "perfect_crystal_r2SCAN": {"space_group": "F-43m (216)", "unstrained_cell_to_which_the_indices_refer": {"a_ang": 5.466, "b_ang": 5.466, "c_ang": 5.466, "alpha": 90.0, "beta": 90.0, "gamma": 90.0}, "bulk_modulus_at_fixed_shape_and_sites_GPa": 91, "unstrained_gap_on_its_own_denser_mesh_eV": 1.9}, "structures_r2SCAN": {"about": "The atoms are those nearest the guest, in Å from it, with z along the fault's normal.", "cell_ang": [[11.596, -6.695, 0.0], [0.0, 13.39, 0.0], [0.0, 0.0, 37.899]], "at_a_height_of_-1.19_ang": ["Sn 0.000 0.000 0.000", "P 2.036 1.177 -0.844", "P 0.001 -2.353 -0.842", "P -2.037 1.176 -0.843", "P 0.001 -0.001 2.506", "Ga 3.916 -0.015 0.013", "Ga -1.972 -3.382 0.013", "Ga 1.974 -3.382 0.013", "Ga -1.943 3.400 0.012", "Ga 1.944 3.400 0.013", "Ga -3.917 -0.015 0.013", "Ga -0.002 -2.241 -3.227", "Ga 1.940 1.123 -3.228", "Ga 1.976 1.140 3.201", "Ga 0.000 -2.282 3.202", "Ga -1.975 1.141 3.202", "Ga -1.945 1.122 -3.228"], "at_the_reference": ["Sn 0.000 0.000 0.000", "P 0.000 0.000 2.495", "P 2.035 1.177 -0.840", "P 0.000 -2.351 -0.839", "P -2.036 1.176 -0.839", "Ga 3.914 -0.018 0.012", "Ga -1.974 -3.381 0.013", "Ga 1.974 -3.381 0.013", "Ga -3.915 -0.018 0.013", "Ga 1.941 3.401 0.012", "Ga -1.941 3.400 0.012", "Ga -1.975 -1.141 3.192", "Ga 1.975 -1.141 3.192", "Ga 0.000 2.281 3.191", "Ga 0.001 -2.240 -3.224", "Ga 1.942 1.123 -3.224", "Ga -1.942 1.123 -3.223"]}, "run_times": ["r²SCAN relaxation of the perfect crystal, in VASP (2 atoms): 101 s on 16 vCPUs (AMD EPYC).", "r²SCAN relaxation of a fault, with single points of it and of the perfect crystal, in VASP, 2 runs (24 to 44 atoms): 534 to 1,458 s each on 32 vCPUs (AMD EPYC).", "a search of a guest's sites and forms on the learned potential PET-MAD (288 atoms): 130 s on 16 vCPUs (AMD EPYC).", "r²SCAN runs of the wide cell without a guest, in VASP, 2 runs (288 atoms): 1,009 to 5,786 s each on 32 vCPUs (AMD EPYC).", "r²SCAN relaxation and single point of a guest at one site, in VASP, 6 runs (288 atoms): 2,446 to 6,341 s each on 32 vCPUs (AMD EPYC).", "HSE06 single points on r²SCAN's structures, in VASP, 3 runs (288 atoms): 5,719 to 7,941 s each on 32 vCPUs (AMD EPYC, Intel Xeon).", "PBEsol search for the perfect crystal's volume, in VASP (2 atoms): 11 s on 16 vCPUs (AMD EPYC).", "PBEsol single points on r²SCAN's structures, in VASP, 3 runs (288 atoms): 612 to 706 s each on 32 vCPUs (AMD EPYC, Intel Xeon)."]}